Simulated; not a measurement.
{"film": "amorphous In–Si–Zn oxide (In:Si:Zn = 3:1:2)", "defect": "an oxygen vacancy", "series": "Oxygen vacancies in amorphous In–Si–Zn oxide (In:Si:Zn = 3:1:2), from site to site", "method": "Plane-wave PAW DFT in our DFT code, at the one k-point (¼, ¼, ¼) and at the film's own fixed lattice. r²SCAN found the structures, with the middle of a smooth cutoff at 330 eV in the searches and then at 540 eV. HSE06, DD-PBE0 and HISS are single points at those structures, at 510 eV. DD-PBE0 has 1/ε∞ = 0.282 of exact exchange, by the film's calculated ε∞, and HISS is a double range-separated hybrid. An even number of electrons was relaxed without spin, and then tested for a lower magnetic state in r²SCAN, but in the hybrids only at saddles with a narrow gap. \"HSE06, relaxed\" is no single point, but has each structure converged again in HSE06. At each charge DFT relaxed starting structures about the site, and for a full shell that stayed there a learned potential proposed more. The lowest form at the site was taken, which needn't be the lowest in the cell. Where hops were searched, it then settled, step by step, into any lower minimum that it reaches with its electrons kept, either over less than 0.2 eV or, if that minimum is no hop away, by a way no higher than its lowest hop. Values are for the settled form unless they say otherwise. A vacancy lies at that O site of the perfect film which is left over when all O are matched to those by the least movement, so it can move while trapped electrons stay on some of the same metals. An ionised one often settles at another site, and its main level then includes that move. Annealing, which wasn't done, would let an ionised one find lower sites and the glass close up further about it, and so raise its levels. Where no other start held two electrons, some moved metals or an O by 1 to 3 Å to make room for them, and how fast such a form arises is unknown. A hop moves an O or H by over 1.5 Å to another site, or changes what an H is bonded to. It keeps any trapped electrons at every minimum and saddle on its way, and in r²SCAN has a barrier back of at least 0.15 eV. Its barrier is r²SCAN's highest saddle over the start, with no zero-point energy or correction for images. Where it has several, those within 0.1 eV of that one were tested too, and some lower ones, as where its prefactor is large. Its rate adds the waiting time over any of them that lengthens the wait by a quarter or more in some method. An untested one may still be the slowest. A rate is along that one way, and counts no time in any minimum but the start. A hop's end may fall further. A single hop may be undone, so these aren't the activation energies of diffusion. Climbing-image nudged elastic bands (NEBs) ran towards the likeliest neighbouring minima. A saddle was sought at each hump, and any that converged was relaxed down both sides, until saddles, or NEBs with no hump, joined the two ends, or a few rounds had run. The lowest hops found are given, with each sort of end in turn. Rates are from harmonic transition-state theory with quantum modes and no thermal expansion, times Skodje and Truhlar's tunnelling factor for a parabolic barrier. A prefactor is one saddle's rate divided by exp(−barrier/kT), so it includes the zero-point energy, which the barrier leaves out. Every method's rate has r²SCAN's prefactor, in which any other mode within 15 cm⁻¹ of zero counts as 15. The modes are the whole cell's, at the lower cutoff. Structures and charges are r²SCAN's. A metal counts as bonded to O and to H within 2.65 and 2.45 Å for In, 2.15 and 1.95 Å for Si and 2.5 and 2.25 Å for Zn. A bond to O is broken or made if it passes that by 0.15 Å on both sides. Coordinates are in Å from the O, the vacant site, the H or the middle of two H.", "film's_making": "The film is modelled by 6 cubic and periodic cells of 145 atoms, with no surface and no hydrogen of their own. They're fully oxidised (In at +3, Si at +4, Zn at +2), so no cation dopes them, and they have no carriers. A learned potential cooled each from a melt, at 30 K/ps from 1,900 to 700 K, at no pressure. Its cations began mixed at random, and cells so small can't show whether they would separate. r²SCAN relaxed the cells to zero pressure, though a cube keeps a shear stress, mostly of 1 to 2 GPa, and aged them: it put a vacancy (neutral, and +2) or a proton at each O, or a hydride beside each metal atom, relaxed, undid that and relaxed again, and kept forms that were over 0.04 eV lower with no O–O or metal–metal bond. A wider search can still find lower ones. A sputtered or ALD film isn't made so, and its structure may differ.", "known_errors": "A random sample of defects was repeated, across some tens of amorphous oxides of In or Sn with various other cations. At the same structures, 55 r²SCAN barriers differed in VASP by 0.04 eV (root mean square; 5% of their mean). Against the RPA at the same structures, 227 barriers differed by 14% of their mean in r²SCAN, 8% in HSE06, 7% in DD-PBE0 and 18% in HISS (root mean squares). On average r²SCAN's were 7% lower, and HISS's 7% higher. The following tests are of the same methods in amorphous In–Ga–Zn oxides, and not in this film. At 34 sites r²SCAN's search was repeated with twice the effort and another seed. Of their 50 lowest barriers, 37 stayed within 0.05 eV. The rest moved by a median of 24%, and three several-fold, mostly as the defect began in another form. At the full cutoff and with opposite finite differences, 12 hops' r²SCAN prefactors moved by 0.08 of a decade (root mean square; 20%), but the harmonic approximation itself wasn't tested. Converged again in cells eight times as large, in r²SCAN at the lower cutoff, 61 barriers moved by 0.10 eV (root mean square; 12% of their mean), and most where the defect rearranges the film widely. Nine more had saddles whose filled level lay over r²SCAN's conduction edge or within 0.3 eV of it, and at least four of those ionised. Even with their electrons kept at the defect, the nine fell by 25% on average (17% in HSE06 at those structures), and two by over 75%. ", "lab_check": "Nothing that this method gives for defects in this film has been checked against measurements. Against six measured amorphous oxides with Sn or Mg, HSE06's gaps were on average 31% too narrow, and HISS's and DD-PBE0's 12 and 15% off (root mean squares). What follows is of the same method in oxides of In, Ga and Zn alone. We found no measured barrier or rate that is known to be this defect's, so these values are unchecked. Models of films' anneals and transistors' drift that were built on like calculations have missed their tests against measurements.", "cell": {"atoms": "In30 Si10 Zn20 O85", "side_Å": 12.19, "film's_density_g/cm³": 5.81}, "site": "cell 4, site 63 (In3Zn), an O that was chosen at random, apart from its cell's others", "charges": [{"charge": "+2", "start": {"vacant_O_site_in_the_perfect_film": {"its_metals_(and_how_many_O_each_has)": "Zn at 2.00 Å (5 O), In at 2.16 Å (6 O), In at 2.21 Å (6 O), In at 2.35 Å (6 O)", "Bader_charge_e": -1.29, "electron's_potential_energy_over_the_mean_at_O_eV": 0.37}}, "search": "14 relaxations at neighbouring places, 17 NEBs and 20 saddles", "hops": [{"hop": "the vacancy moves", "saddles_on_the_way": 2, "at_the_highest": "a rearrangement on the way", "film's_change": {"furthest_move": "O by 1.90 Å", "move_over_0.5_Å": "7 O and 2 In", "bonds_broken": "4 In–O", "bonds_made": "5 In–O and 3 Zn–O"}, "saddle": {"its_unstable_mode_moves_most": "O", "moving_O's_metals": "Zn at 1.88 Å (4 O), Zn at 2.03 Å (5 O), In at 2.28 Å (6 O)", "atoms_within_3.5_Å_of_the_moving_O_xyz": "O 0.00 0.00 0.00; Zn 0.34 0.78 -1.67; Zn 1.02 0.60 1.65; In -1.69 -1.18 0.97; O -0.82 0.02 2.49; In 1.74 -2.09 -0.22; O -0.05 -2.61 0.91; O 2.43 -0.74 1.32; In -1.56 1.90 1.56; O 0.48 2.59 1.51; O -2.39 -1.68 -0.89; O -0.53 -0.43 -3.04; O 0.66 2.84 -1.35; In -0.90 -2.40 -2.05; O 1.12 -2.55 -2.11", "imaginary_wavenumber_cm⁻¹": 112}, "end": {"metals_about_the_emptied_site": "In2Zn2"}, "end_over_the_start_eV": {"r²SCAN": 0.23, "HSE06": 0.32, "DD-PBE0": 0.35, "HISS": 0.52, "HSE06, relaxed": 0.3}, "barrier_eV": {"r²SCAN": 0.66, "HSE06": 0.73, "DD-PBE0": 0.77, "HISS": 0.89, "HSE06, relaxed": 0.73}, "barrier's_range_across_methods": {"eV": 0.23, "percent_of_their_mean": 31}, "zero-point_change_eV": -0.05, "other_saddles_that_slow_it": [{"over_r²SCAN's_highest_eV": {"r²SCAN": -0.04, "HSE06": -0.07, "DD-PBE0": -0.08, "HISS": -0.13}, "imaginary_wavenumber_cm⁻¹": 76, "zero-point_change_eV": -0.03, "prefactor_THz": {"100 °C": 11.0, "250 °C": 9.7, "400 °C": 9.4}}], "rates": {"100 °C": {"prefactor_THz": 30.0, "log10_of_the_rate_per_second": {"r²SCAN": 4.3, "HSE06": 3.4, "DD-PBE0": 3.0, "HISS": 1.5, "HSE06, relaxed": 3.4}, "range_in_decades": 2.9}, "250 °C": {"prefactor_THz": 25.0, "log10_of_the_rate_per_second": {"r²SCAN": 6.7, "HSE06": 6.1, "DD-PBE0": 5.8, "HISS": 4.8, "HSE06, relaxed": 6.1}, "range_in_decades": 2.0}, "400 °C": {"prefactor_THz": 23.0, "log10_of_the_rate_per_second": {"r²SCAN": 8.1, "HSE06": 7.6, "DD-PBE0": 7.4, "HISS": 6.6, "HSE06, relaxed": 7.6}, "range_in_decades": 1.5}}, "notes": ["Its rates count the other saddle given too, while the barrier and the prefactor beside them are those of r²SCAN's highest alone. A height over it is from single points at both saddles, as the search left them, with spin tested only at a narrow gap. Relaxed HSE06 takes HSE06's."]}, {"hop": "the vacancy moves", "saddles_on_the_way": 4, "at_the_highest": "a rearrangement on the way", "film's_change": {"furthest_move": "O by 2.12 Å", "move_over_0.5_Å": "6 O and 2 Zn", "bonds_broken": "5 In–O and 3 Zn–O", "bonds_made": "6 In–O and 2 Zn–O"}, "saddle": {"its_unstable_mode_moves_most": "O", "moving_O's_metals": "Zn at 1.93 Å (4 O), In at 2.09 Å (6 O), Zn at 2.43 Å (4 O)", "atoms_within_3.5_Å_of_the_moving_O_xyz": "O 0.00 0.00 0.00; Zn -1.01 0.40 -1.59; In -0.79 -1.27 1.46; Zn 2.38 0.25 -0.42; O 2.06 1.52 0.97; In -1.44 1.87 1.42; O -1.48 -2.32 -0.50; In 0.30 -2.38 -1.55; O 0.16 1.98 -2.08; Zn 0.99 2.68 -0.33; O -0.67 0.54 2.74; O 0.02 -0.80 -2.81; O 1.01 -1.58 2.51; Zn 1.49 0.90 2.77; O -2.91 0.77 -1.49; O 2.06 -2.64 -0.55; O -2.88 -0.99 1.53; O -0.89 3.32 0.04", "imaginary_wavenumber_cm⁻¹": 167}, "end": {"metals_about_the_emptied_site": "In3Zn"}, "end_over_the_start_eV": {"r²SCAN": 0.56, "HSE06": 0.63, "DD-PBE0": 0.68, "HISS": 0.78, "HSE06, relaxed": 0.63}, "barrier_eV": {"r²SCAN": 0.87, "HSE06": 0.96, "DD-PBE0": 1.01, "HISS": 1.13, "HSE06, relaxed": 0.96}, "barrier's_range_across_methods": {"eV": 0.26, "percent_of_their_mean": 26}, "zero-point_change_eV": -0.08, "rates": {"100 °C": {"prefactor_THz": 390.0, "log10_of_the_rate_per_second": {"r²SCAN": 2.8, "HSE06": 1.6, "DD-PBE0": 1.0, "HISS": -0.7, "HSE06, relaxed": 1.6}, "range_in_decades": 3.5}, "250 °C": {"prefactor_THz": 290.0, "log10_of_the_rate_per_second": {"r²SCAN": 6.0, "HSE06": 5.2, "DD-PBE0": 4.8, "HISS": 3.5, "HSE06, relaxed": 5.2}, "range_in_decades": 2.5}, "400 °C": {"prefactor_THz": 250.0, "log10_of_the_rate_per_second": {"r²SCAN": 7.9, "HSE06": 7.2, "DD-PBE0": 6.9, "HISS": 5.9, "HSE06, relaxed": 7.2}, "range_in_decades": 1.9}}}, {"hop": "the vacancy moves", "saddles_on_the_way": 1, "film's_change": {"furthest_move": "O by 2.25 Å", "move_over_0.5_Å": "4 O and 2 Zn", "bonds_broken": "2 In–O and 3 Zn–O", "bonds_made": "4 In–O and 2 Zn–O"}, "saddle": {"its_unstable_mode_moves_most": "O", "moving_O's_metals": "Zn at 1.90 Å (4 O), In at 2.02 Å (5 O), In at 2.28 Å (6 O)", "atoms_within_3.5_Å_of_the_moving_O_xyz": "O 0.00 0.00 0.00; Zn -0.93 -1.64 0.23; In 1.09 0.83 -1.48; In 0.27 1.63 1.57; O 2.15 0.57 1.50; Zn -1.63 1.98 -0.78; O -1.14 0.45 2.43; O 0.16 2.71 -0.23; In 2.13 -1.59 1.12; O -2.81 -1.08 0.64; O 2.87 -0.14 -1.18; O -2.19 0.60 -2.17; O 0.17 -2.83 1.36; O 0.21 0.01 -3.19; O -1.62 -2.46 -1.46", "imaginary_wavenumber_cm⁻¹": 144}, "end": {"metals_about_the_emptied_site": "In2Zn2"}, "end_over_the_start_eV": {"r²SCAN": -0.21, "HSE06": -0.06, "DD-PBE0": -0.03, "HISS": 0.09, "HSE06, relaxed": -0.07}, "barrier_eV": {"r²SCAN": 0.92, "HSE06": 1.08, "DD-PBE0": 1.12, "HISS": 1.3, "HSE06, relaxed": 1.07}, "barrier's_range_across_methods": {"eV": 0.38, "percent_of_their_mean": 34}, "zero-point_change_eV": -0.07, "rates": {"100 °C": {"prefactor_THz": 110.0, "log10_of_the_rate_per_second": {"r²SCAN": 1.6, "HSE06": -0.5, "DD-PBE0": -1.1, "HISS": -3.5, "HSE06, relaxed": -0.4}, "range_in_decades": 5.1}, "250 °C": {"prefactor_THz": 88.0, "log10_of_the_rate_per_second": {"r²SCAN": 5.1, "HSE06": 3.6, "DD-PBE0": 3.1, "HISS": 1.4, "HSE06, relaxed": 3.6}, "range_in_decades": 3.6}, "400 °C": {"prefactor_THz": 80.0, "log10_of_the_rate_per_second": {"r²SCAN": 7.0, "HSE06": 5.8, "DD-PBE0": 5.5, "HISS": 4.2, "HSE06, relaxed": 5.9}, "range_in_decades": 2.8}}}]}], "note_on_the_runs": "A run of rough relaxations has up to four, with the time of all and the steps of the longest.", "run_times": ["rough r²SCAN relaxations of a search, in our DFT code, 4 runs (144 atoms): 459 to 1,189 s each on 4 vCPUs (AMD EPYC, Intel Xeon).", "rough r²SCAN bands, with their saddles and descents, in our DFT code, 17 runs (144 atoms): 373 to 5,896 s each on 4 vCPUs (AMD EPYC, Intel Xeon).", "r²SCAN saddle search and single point, in our DFT code, 3 runs (144 atoms): 225 to 356 s each on 8 vCPUs (AMD EPYC, Intel Xeon).", "single points in HSE06, DD-PBE0, HISS, with the search for lower states, in our DFT code, 6 runs (144 atoms): 35 to 70 s each on one H100.", "HSE06 saddle search and single point, in our DFT code, 3 runs (144 atoms): 32 to 43 s each on one H100.", "r²SCAN relaxation and single point, in our DFT code, 3 runs (144 atoms): 178 to 277 s each on 8 vCPUs (AMD EPYC, Intel Xeon).", "HSE06 relaxation and single point, in our DFT code, 3 runs (144 atoms): 21 to 31 s each on one H100.", "the whole cell's rough r²SCAN force constants, by finite differences, in our DFT code, 5 runs (144 atoms): 118 to 129 s each on one H100.", "single points in r²SCAN, HSE06, DD-PBE0, HISS, with the search for lower states, in our DFT code, 2 runs (144 atoms): 35 to 50 s each on one H100."]}